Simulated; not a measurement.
{"formula": "Sc(SO4)(OH)", "space_group": "C2/c", "property": "Bader charges", "method": {"name": "r²SCAN, with Bader's analysis of the density", "program": "our DFT code", "known_error": "In our tests on over 100 crystals, our DFT code's and VASP's mean charges of an element differed by 0.01 e in the median, and by about 0.3 e at most, in perchlorates, where our DFT code's match a calculation with all the electrons."}, "notes": ["Sites are numbered by element in the order of the structure's list, and are given only where an element's atoms differ by 0.05 e or more.", "A Bader charge is not an oxidation state: in a salt it's usually smaller, and in an alloy it also counts how the atoms share the space.", "Our own script averages the atoms' charges, and gives any maximum of the density on a bond between two like atoms of a non-metal or metalloid to those atoms.", "The remaining notes are on the crystal's structure and ground state.", "The gap in r²SCAN is typically 20 to 30% too narrow, by our tests."], "structure": {"cell": {"a": 7.676, "b": 7.349, "c": 7.673, "beta": 119.42}, "sites": [["Sc", "4c", 0.25, 0.25, 0], ["H", "4e", 0, 0.5176, 0.25], ["S", "4e", 0, 0.1325, 0.25], ["O", "4e", 0, 0.6494, 0.25], ["O", "8f", 0.0895, 0.251, 0.161], ["O", "8f", 0.1555, 0.0165, 0.4065]], "relaxed_in": "r²SCAN", "starting_structure": "a guess, made by putting other elements into another crystal's structure, and relaxing or resizing it with learned potentials"}, "values": {"mean_charges_e": {"Sc": 2.22, "H": 0.61, "S": 4.15, "O": -1.4}, "charges_of_unlike_sites_e": {"O1": -1.29, "O2": -1.43, "O3": -1.42}, "mean_basin_volumes_Å3": {"Sc": 8.4, "H": 2.1, "S": 3.4, "O": 16.1}}, "ground_state": {"method": "r²SCAN", "program": "our DFT code", "energy_above_hull_meV_per_atom": 0, "magnetic_order": "none"}, "run_times": {"this_property": ["Our DFT code, r²SCAN single point with Bader charges (16 atoms, 243 k-points): 13 s on 16 vCPUs (Intel Xeon)."]}}